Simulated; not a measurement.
{"series": "Thermal ALD on W(110) with H2O2", "what_changes": "the metal's precursor", "about": "These values are gathered from the members' own records, and the series may have further members that aren't given here. A pair of members is compared in the methods that have both. The methods disagree on it if two put it in opposite orders, each by more than any stated margin, and it's otherwise too close to tell if one is within that margin. Signs are counted likewise. A percentage is null where the mean size is within the margin. Agreement between methods doesn't show that they're right.", "quantities": [{"quantity": "the lowest temperature at which the film grows, limited or not, in K", "methods_and_checks": ["Our own mean-field simulations of thermal ALD on one face of the film, every 25 °C from 50 to 650 °C, with rate constants from plane-wave DFT: rev-vdW-DF2's structures and vibrations, and each functional's single points. Doses are 10 Pa of the precursor for 2 s and 100 Pa of each co-reactant for 10 s. optB88-vdW is close kin to rev-vdW-DF2, and RPBE has no dispersion, which can give a molecule a false barrier to landing. The model has only the film's own surface and buries free carbon only where a quantity says so, so it can miss the decomposition that ends a real window. It assumes that by-products never return, so that an uphill cycle can run, that a dose of Si or B limits itself, and that just one layer of a compound film can react in a cycle, and mixes freely. It also assumes that H and a co-reactant's own species don't crowd the precursor's, though in DFT's layers they do. Many windows rest on that, so a note gives rev-vdW-DF2's value with shared crowding where it differs. Each cycle has its own list of steps, whose choice can change a carbon-bearing precursor's growth hundreds of times, and decide whether there is any. A full layer can jam, since a step's products need their whole size in it, which can give a false lack of growth. Growth can be very sensitive to those sizes: making one residue 7% smaller cut one cycle's a hundredfold, and giving fragments that differ only in H their own sizes, in place of one, moved some onsets by over 200 K, in several functionals alike. Growth counts as the film's where it's near its composition, the precursor doesn't go on depositing with its residues, and no one foreign solid stays favoured, with over one atom a nm² of its foreign elements on the face, through all the doses (in unlimited growth, the precursor's) of the last cycle, or of most of the last ones where they swing. One usually is after some dose, so a real film may be impure. Growth doesn't count as self-limited where a longer dose of the precursor, or of a co-reactant with Al or Zn, was found to raise the deposit steeply, to several layers. All four functionals put every checked deposition from a halide, a carbonyl or RuO4 too far uphill, by about half of its enthalpy's mean size, so a lack of growth, or etching, may be false even where they agree. This model missed our pass mark against published processes (70% of each outcome right, and temperatures within 50 K, better than guessing their median and 75% in order). So did an earlier version, whose cases guided its changes. It ran at its own doses, on flat faces, and is fitted to no case, but wasn't built blind to any. Growth counted, self-limited or not, at any temperature that the paper tried, unless one foreign solid stayed favoured. The figures are rev-vdW-DF2's. Its new cases are too few for a pass. Of 6 processes that grew the metal, it grew it in 3, but all of those are just old cases with one more dose. In 6 that grew an oxide or a nitride, it grew no metal, but nothing else either. For 7 precursors, its temperatures of decomposition were a mean 219 K from the published ones (42% of the absolute temperature; +162 K with its sign), or 120 K (23%; +40 K) if their carbon can become graphite, against 85 K for guessing their median. Many of the published ones are only upper bounds, and one is disputed. On the old cases, which are no test of the changes, it grew the metal in 19 of the 24 that did (RPBE in 4, and rev-vdW-DF2 in 2 if every adsorbate crowds every other), and wrongly in 3 of the 11 that didn't. It was off by 78 K (16%; +58 K) in 18 lowest reported temperatures of growth, against 47 K for guessing, and by 267 K (50%; +255 K) in 8 of decomposition, or 126 K (24%; +37 K) with graphite, against 86 K. Temperatures outside 50 to 650 °C count as those ends, and without graphite 9 of the 15 precursors didn't decompose below 650 °C. Most of the processes that grew the metal burn the ligands of Ru, Rh or Ir, and none confirms the model's growth from a chloride, or of a silicide or an aluminide. The model also missed our pass mark on published processes for Co, Cu, Ni, Pt, W and four nitrides, with no silicide or aluminide among them. They were listed beforehand, but the model was then changed after runs on closely related cycles, and a few weren't calculated. In rev-vdW-DF2 it grew the metal in 13 of 15 that did (7 if every adsorbate crowds every other, and 4 in RPBE), though two of those were only a Cu precursor's own decomposition. The count stayed at 13 until more of nitrogen's steps were added, which made it 14, but that came after these results had been seen, so the gain is no test. It grew the metal in just 2 of 12 more that had been set aside as poorer tests. It grew a conducting nitride in 2 of 10 that did, and only from 450 °C. Of 28 that gave an oxide, another nitride or nothing, it wrongly grew the conductor in 11 (4 with that crowding), and nothing in 14. With O₂ or O₃ as the only co-reactant, all 12 processes of Co, Cu, Ni and W really gave oxides, but it gave the metal in 7. It was off by a mean 122 K (23% of the absolute temperature; +89 K with its sign) in 11 lowest reported temperatures of growth, most of all on the nitrides, against 79 K for guessing their median. In 11 temperatures of decomposition, many only bounds and none on Cu or Ni, it was off by 264 K (51%; +264 K), or 135 K (26%; +84 K) with graphite, against 66 K. Those figures count as 650 °C the 2 that didn't grow below that, and the 7 that didn't decompose (1 with graphite)."], "members": [{"member": "W((CH3)3CN)2(N(CH3)2)2", "note": "None up to 923 K in RPBE. With shared crowding, none. At 475 °C rev-vdW-DF2 favours solid WC after W((CH3)3CN)2(N(CH3)2)2, by 0.25 eV an atom; and W17O47 after H2O2, by 1.50 eV an atom. The model keeps such atoms on top, for another dose to remove, so a real film may be less pure, or that solid. The precursor's carbon has no sink in the model's main runs, so any that stays shuts the face, and limits the growth by assumption. A lack of deposition by the precursor alone, or a window's upper end, is therefore no sign that it's stable. In the other limit, if its carbon can also become graphite with no barrier, which may be too easy, the precursor alone first goes on depositing at 450 °C in rev-vdW-DF2. Only bare C atoms and chains become graphite, so any other fragments can jam the face, and delay that by over 100 K. Near or below the simulated amounts of O*, DFT's layers rebuild the face or react, so their saturation is unsure, and a real face may go on reacting.", "rev-vdW-DF2": 748.0, "r²SCAN+rVV10": 798.0, "optB88-vdW": 773.0}, {"member": "W(C6H6)2", "note": "With shared crowding, none. The cycles already deposit from 648 K in rev-vdW-DF2 (solid W17O47), 698 K in r²SCAN+rVV10 (solid W17O47) and 623 K in optB88-vdW (solid W17O47), and only the favouring of that solid keeps this from counting. How much of it would form wasn't calculated. At 400 °C rev-vdW-DF2 favours solid WC after W(C6H6)2, by 0.41 eV an atom; and W17O47 after H2O2, by 1.52 eV an atom. The model keeps such atoms on top, for another dose to remove, so a real film may be less pure, or that solid. The precursor's carbon has no sink in the model's main runs, so any that stays shuts the face, and limits the growth by assumption. A lack of deposition by the precursor alone, or a window's upper end, is therefore no sign that it's stable. In the other limit, if its carbon can also become graphite with no barrier, which may be too easy, the precursor alone first goes on depositing at 200 °C in rev-vdW-DF2. Only bare C atoms and chains become graphite, so any other fragments can jam the face, and delay that by over 100 K. Near or below the simulated amounts of O*, DFT's layers rebuild the face or react, so their saturation is unsure, and a real face may go on reacting.", "rev-vdW-DF2": 673.0, "r²SCAN+rVV10": 773.0, "optB88-vdW": 648.0, "RPBE": 923.0}, {"member": "W(CH3)6", "note": "None up to 923 K in RPBE. With shared crowding, none. The cycles already deposit from 348 K in rev-vdW-DF2 (solid W17O47), 323 K in r²SCAN+rVV10 (solid W17O47) and 323 K in optB88-vdW (solid W17O47), and only the favouring of that solid keeps this from counting. How much of it would form wasn't calculated. At 300 °C rev-vdW-DF2 favours solid C after W(CH3)6, by 0.58 eV an atom; and W17O47 after H2O2, by 1.56 eV an atom. The model keeps such atoms on top, for another dose to remove, so a real film may be less pure, or that solid. The precursor's carbon has no sink in the model's main runs, so any that stays shuts the face, and limits the growth by assumption. A lack of deposition by the precursor alone, or a window's upper end, is therefore no sign that it's stable. In the other limit, if its carbon can also become graphite with no barrier, which may be too easy, the precursor alone first goes on depositing at 100 °C in rev-vdW-DF2. Only bare C atoms and chains become graphite, so any other fragments can jam the face, and delay that by over 100 K. At 50 °C in rev-vdW-DF2, where no growth is given, W starts to deposit within 200 more cycles, though perhaps not as the pure film. A functional was run so long at one temperature at most, so growth may start late at others too. Near or below the simulated amounts of O*, DFT's layers rebuild the face or react, so their saturation is unsure, and a real face may go on reacting.", "rev-vdW-DF2": 473.0, "r²SCAN+rVV10": 548.0, "optB88-vdW": 548.0}, {"member": "W(CO)6", "note": "None up to 923 K in RPBE. With shared crowding, none. The cycles already deposit from 398 K in rev-vdW-DF2 (solid W17O47), 423 K in r²SCAN+rVV10 (solid W17O47) and 348 K in optB88-vdW (solid W17O47), and only the favouring of that solid keeps this from counting. How much of it would form wasn't calculated. The precursor's carbon has no sink in the model's main runs, so any that stays shuts the face, and limits the growth by assumption. A lack of deposition by the precursor alone, or a window's upper end, is therefore no sign that it's stable. In the other limit, if its carbon can also become graphite with no barrier, which may be too easy, the precursor alone still stops up to 650 °C in rev-vdW-DF2. Other residues, or fragments that don't reach bare C, can still shut the face, so that is no sign of stability either. Growth counts as self-limited at 625 to 650 °C in optB88-vdW, but may not be saturated, since at up to 100 K less the deposit rises steeply with a longer dose. Near or below the simulated amounts of O*, DFT's layers rebuild the face or react, so their saturation is unsure, and a real face may go on reacting.", "rev-vdW-DF2": 698.0, "r²SCAN+rVV10": 698.0, "optB88-vdW": 648.0}, {"member": "WH2Cp2", "note": "With shared crowding, none. The cycles already deposit from 548 K in rev-vdW-DF2 (solid W17O47), 598 K in r²SCAN+rVV10 (solid W17O47), 548 K in optB88-vdW (solid W17O47) and 473 K in RPBE (solid W17O47), and only the favouring of that solid keeps this from counting. How much of it would form wasn't calculated. At 350 °C rev-vdW-DF2 favours solid C after WH2Cp2, by 1.22 eV an atom; and W17O47 after H2O2, by 1.54 eV an atom. The model keeps such atoms on top, for another dose to remove, so a real film may be less pure, or that solid. As the precursor lands, a ligand already lets go of much of its hold on the metal, so its binding includes that, and its first barriers aren't those of the whole molecule. Whether a search finds such a form is partly chance, and can make similar precursors' binding differ by over 2 eV. The precursor's carbon has no sink in the model's main runs, so any that stays shuts the face, and limits the growth by assumption. A lack of deposition by the precursor alone, or a window's upper end, is therefore no sign that it's stable. In the other limit, if its carbon can also become graphite with no barrier, which may be too easy, the precursor alone first goes on depositing at 150 °C in rev-vdW-DF2. Only bare C atoms and chains become graphite, so any other fragments can jam the face, and delay that by over 100 K. Near or below the simulated amounts of O*, DFT's layers rebuild the face or react, so their saturation is unsure, and a real face may go on reacting.", "rev-vdW-DF2": 573.0, "r²SCAN+rVV10": 673.0, "optB88-vdW": 598.0, "RPBE": 598.0}], "agreement": {"margin": 25.0, "all methods but RPBE": {"on_each_member's_sign": {"agree": 5, "disagree": 0}, "on_each_pair's_order": {"agree": 7, "disagree": 0, "too_close_to_tell": 3}}, "all methods": {"on_each_member's_sign": {"agree": 5, "disagree": 0}, "on_each_pair's_order": {"agree": 7, "disagree": 0, "too_close_to_tell": 3}}, "r²SCAN+rVV10 against rev-vdW-DF2": {"on_each_member's_sign": {"agree": 5, "disagree": 0}, "on_each_pair's_order": {"agree": 7, "disagree": 0, "too_close_to_tell": 3}, "mean_difference": 65.0, "mean_absolute_difference_as_percent_of_the_mean_size": 10.3, "mean_absolute_difference_in_changes_between_members_as_percent_of_their_mean_size": 37.0}, "optB88-vdW against rev-vdW-DF2": {"on_each_member's_sign": {"agree": 5, "disagree": 0}, "on_each_pair's_order": {"agree": 9, "disagree": 0, "too_close_to_tell": 1}, "mean_difference": 10.0, "mean_absolute_difference_as_percent_of_the_mean_size": 6.3, "mean_absolute_difference_in_changes_between_members_as_percent_of_their_mean_size": 44.4}, "RPBE against rev-vdW-DF2": {"on_each_member's_sign": {"agree": 2, "disagree": 0}, "on_each_pair's_order": {"agree": 1, "disagree": 0}, "mean_difference": 138.0, "mean_absolute_difference_as_percent_of_the_mean_size": 22.1, "mean_absolute_difference_in_changes_between_members_as_percent_of_their_mean_size": 225.0}}}, {"quantity": "the lowest temperature at which one dose of the precursor by itself leaves a C atom a nm² in broken ligands, in K", "methods_and_checks": ["Our own mean-field simulations of thermal ALD on one face of the film, every 25 °C from 50 to 650 °C, with rate constants from plane-wave DFT: rev-vdW-DF2's structures and vibrations, and each functional's single points. Doses are 10 Pa of the precursor for 2 s and 100 Pa of each co-reactant for 10 s. optB88-vdW is close kin to rev-vdW-DF2, and RPBE has no dispersion, which can give a molecule a false barrier to landing. The model has only the film's own surface and buries free carbon only where a quantity says so, so it can miss the decomposition that ends a real window. It assumes that by-products never return, so that an uphill cycle can run, that a dose of Si or B limits itself, and that just one layer of a compound film can react in a cycle, and mixes freely. It also assumes that H and a co-reactant's own species don't crowd the precursor's, though in DFT's layers they do. Many windows rest on that, so a note gives rev-vdW-DF2's value with shared crowding where it differs. Each cycle has its own list of steps, whose choice can change a carbon-bearing precursor's growth hundreds of times, and decide whether there is any. A full layer can jam, since a step's products need their whole size in it, which can give a false lack of growth. Growth can be very sensitive to those sizes: making one residue 7% smaller cut one cycle's a hundredfold, and giving fragments that differ only in H their own sizes, in place of one, moved some onsets by over 200 K, in several functionals alike. Growth counts as the film's where it's near its composition, the precursor doesn't go on depositing with its residues, and no one foreign solid stays favoured, with over one atom a nm² of its foreign elements on the face, through all the doses (in unlimited growth, the precursor's) of the last cycle, or of most of the last ones where they swing. One usually is after some dose, so a real film may be impure. Growth doesn't count as self-limited where a longer dose of the precursor, or of a co-reactant with Al or Zn, was found to raise the deposit steeply, to several layers. All four functionals put every checked deposition from a halide, a carbonyl or RuO4 too far uphill, by about half of its enthalpy's mean size, so a lack of growth, or etching, may be false even where they agree. This model missed our pass mark against published processes (70% of each outcome right, and temperatures within 50 K, better than guessing their median and 75% in order). So did an earlier version, whose cases guided its changes. It ran at its own doses, on flat faces, and is fitted to no case, but wasn't built blind to any. Growth counted, self-limited or not, at any temperature that the paper tried, unless one foreign solid stayed favoured. The figures are rev-vdW-DF2's. Its new cases are too few for a pass. Of 6 processes that grew the metal, it grew it in 3, but all of those are just old cases with one more dose. In 6 that grew an oxide or a nitride, it grew no metal, but nothing else either. For 7 precursors, its temperatures of decomposition were a mean 219 K from the published ones (42% of the absolute temperature; +162 K with its sign), or 120 K (23%; +40 K) if their carbon can become graphite, against 85 K for guessing their median. Many of the published ones are only upper bounds, and one is disputed. On the old cases, which are no test of the changes, it grew the metal in 19 of the 24 that did (RPBE in 4, and rev-vdW-DF2 in 2 if every adsorbate crowds every other), and wrongly in 3 of the 11 that didn't. It was off by 78 K (16%; +58 K) in 18 lowest reported temperatures of growth, against 47 K for guessing, and by 267 K (50%; +255 K) in 8 of decomposition, or 126 K (24%; +37 K) with graphite, against 86 K. Temperatures outside 50 to 650 °C count as those ends, and without graphite 9 of the 15 precursors didn't decompose below 650 °C. Most of the processes that grew the metal burn the ligands of Ru, Rh or Ir, and none confirms the model's growth from a chloride, or of a silicide or an aluminide. The model also missed our pass mark on published processes for Co, Cu, Ni, Pt, W and four nitrides, with no silicide or aluminide among them. They were listed beforehand, but the model was then changed after runs on closely related cycles, and a few weren't calculated. In rev-vdW-DF2 it grew the metal in 13 of 15 that did (7 if every adsorbate crowds every other, and 4 in RPBE), though two of those were only a Cu precursor's own decomposition. The count stayed at 13 until more of nitrogen's steps were added, which made it 14, but that came after these results had been seen, so the gain is no test. It grew the metal in just 2 of 12 more that had been set aside as poorer tests. It grew a conducting nitride in 2 of 10 that did, and only from 450 °C. Of 28 that gave an oxide, another nitride or nothing, it wrongly grew the conductor in 11 (4 with that crowding), and nothing in 14. With O₂ or O₃ as the only co-reactant, all 12 processes of Co, Cu, Ni and W really gave oxides, but it gave the metal in 7. It was off by a mean 122 K (23% of the absolute temperature; +89 K with its sign) in 11 lowest reported temperatures of growth, most of all on the nitrides, against 79 K for guessing their median. In 11 temperatures of decomposition, many only bounds and none on Cu or Ni, it was off by 264 K (51%; +264 K), or 135 K (26%; +84 K) with graphite, against 66 K. Those figures count as 650 °C the 2 that didn't grow below that, and the 7 that didn't decompose (1 with graphite)."], "members": [{"member": "W((CH3)3CN)2(N(CH3)2)2", "note": "Perhaps lower in rev-vdW-DF2, r²SCAN+rVV10, optB88-vdW and RPBE. The precursor's carbon has no sink in the model's main runs, so any that stays shuts the face, and limits the growth by assumption. A lack of deposition by the precursor alone, or a window's upper end, is therefore no sign that it's stable. In the other limit, if its carbon can also become graphite with no barrier, which may be too easy, the precursor alone first goes on depositing at 450 °C in rev-vdW-DF2. Only bare C atoms and chains become graphite, so any other fragments can jam the face, and delay that by over 100 K.", "rev-vdW-DF2": 323.0, "r²SCAN+rVV10": 323.0, "optB88-vdW": 323.0, "RPBE": 323.0}, {"member": "W(C6H6)2", "note": "None up to 923 K in RPBE. Perhaps lower in rev-vdW-DF2, r²SCAN+rVV10 and optB88-vdW. The precursor's carbon has no sink in the model's main runs, so any that stays shuts the face, and limits the growth by assumption. A lack of deposition by the precursor alone, or a window's upper end, is therefore no sign that it's stable. In the other limit, if its carbon can also become graphite with no barrier, which may be too easy, the precursor alone first goes on depositing at 200 °C in rev-vdW-DF2. Only bare C atoms and chains become graphite, so any other fragments can jam the face, and delay that by over 100 K.", "rev-vdW-DF2": 323.0, "r²SCAN+rVV10": 323.0, "optB88-vdW": 323.0}, {"member": "W(CH3)6", "note": "None up to 923 K in RPBE. Perhaps lower in rev-vdW-DF2, r²SCAN+rVV10 and optB88-vdW. The precursor's carbon has no sink in the model's main runs, so any that stays shuts the face, and limits the growth by assumption. A lack of deposition by the precursor alone, or a window's upper end, is therefore no sign that it's stable. In the other limit, if its carbon can also become graphite with no barrier, which may be too easy, the precursor alone first goes on depositing at 100 °C in rev-vdW-DF2. Only bare C atoms and chains become graphite, so any other fragments can jam the face, and delay that by over 100 K.", "rev-vdW-DF2": 323.0, "r²SCAN+rVV10": 323.0, "optB88-vdW": 323.0}, {"member": "W(CO)6", "note": "None up to 923 K in RPBE. Perhaps lower in r²SCAN+rVV10 and optB88-vdW. The precursor's carbon has no sink in the model's main runs, so any that stays shuts the face, and limits the growth by assumption. A lack of deposition by the precursor alone, or a window's upper end, is therefore no sign that it's stable. In the other limit, if its carbon can also become graphite with no barrier, which may be too easy, the precursor alone still stops up to 650 °C in rev-vdW-DF2. Other residues, or fragments that don't reach bare C, can still shut the face, so that is no sign of stability either. Near or below the simulated amounts of O*, DFT's layers rebuild the face or react, so their saturation is unsure, and a real face may go on reacting.", "rev-vdW-DF2": 548.0, "r²SCAN+rVV10": 323.0, "optB88-vdW": 323.0}, {"member": "WH2Cp2", "note": "Perhaps lower in rev-vdW-DF2, r²SCAN+rVV10, optB88-vdW and RPBE. As the precursor lands, a ligand already lets go of much of its hold on the metal, so its binding includes that, and its first barriers aren't those of the whole molecule. Whether a search finds such a form is partly chance, and can make similar precursors' binding differ by over 2 eV. The precursor's carbon has no sink in the model's main runs, so any that stays shuts the face, and limits the growth by assumption. A lack of deposition by the precursor alone, or a window's upper end, is therefore no sign that it's stable. In the other limit, if its carbon can also become graphite with no barrier, which may be too easy, the precursor alone first goes on depositing at 150 °C in rev-vdW-DF2. Only bare C atoms and chains become graphite, so any other fragments can jam the face, and delay that by over 100 K.", "rev-vdW-DF2": 323.0, "r²SCAN+rVV10": 323.0, "optB88-vdW": 323.0, "RPBE": 323.0}], "agreement": {"margin": 25.0, "all methods but RPBE": {"on_each_member's_sign": {"agree": 5, "disagree": 0}, "on_each_pair's_order": {"agree": 0, "disagree": 0, "too_close_to_tell": 10}}, "all methods": {"on_each_member's_sign": {"agree": 5, "disagree": 0}, "on_each_pair's_order": {"agree": 0, "disagree": 0, "too_close_to_tell": 10}}, "r²SCAN+rVV10 against rev-vdW-DF2": {"on_each_member's_sign": {"agree": 5, "disagree": 0}, "on_each_pair's_order": {"agree": 0, "disagree": 0, "too_close_to_tell": 10}, "mean_difference": -45.0, "mean_absolute_difference_as_percent_of_the_mean_size": 12.2, "mean_absolute_difference_in_changes_between_members_as_percent_of_their_mean_size": 100.0}, "optB88-vdW against rev-vdW-DF2": {"on_each_member's_sign": {"agree": 5, "disagree": 0}, "on_each_pair's_order": {"agree": 0, "disagree": 0, "too_close_to_tell": 10}, "mean_difference": -45.0, "mean_absolute_difference_as_percent_of_the_mean_size": 12.2, "mean_absolute_difference_in_changes_between_members_as_percent_of_their_mean_size": 100.0}, "RPBE against rev-vdW-DF2": {"on_each_member's_sign": {"agree": 2, "disagree": 0}, "on_each_pair's_order": {"agree": 0, "disagree": 0, "too_close_to_tell": 1}, "mean_difference": 0.0, "mean_absolute_difference_as_percent_of_the_mean_size": 0.0, "mean_absolute_difference_in_changes_between_members_as_percent_of_their_mean_size": null}}}, {"quantity": "the lowest temperature at which the precursor by itself goes on depositing if its carbon can also become graphite with no barrier, in K", "methods_and_checks": ["Our own mean-field simulations of thermal ALD on one face of the film, every 25 °C from 50 to 650 °C, with rate constants from plane-wave DFT: rev-vdW-DF2's structures and vibrations, and each functional's single points. Doses are 10 Pa of the precursor for 2 s and 100 Pa of each co-reactant for 10 s. optB88-vdW is close kin to rev-vdW-DF2, and RPBE has no dispersion, which can give a molecule a false barrier to landing. The model has only the film's own surface and buries free carbon only where a quantity says so, so it can miss the decomposition that ends a real window. It assumes that by-products never return, so that an uphill cycle can run, that a dose of Si or B limits itself, and that just one layer of a compound film can react in a cycle, and mixes freely. It also assumes that H and a co-reactant's own species don't crowd the precursor's, though in DFT's layers they do. Many windows rest on that, so a note gives rev-vdW-DF2's value with shared crowding where it differs. Each cycle has its own list of steps, whose choice can change a carbon-bearing precursor's growth hundreds of times, and decide whether there is any. A full layer can jam, since a step's products need their whole size in it, which can give a false lack of growth. Growth can be very sensitive to those sizes: making one residue 7% smaller cut one cycle's a hundredfold, and giving fragments that differ only in H their own sizes, in place of one, moved some onsets by over 200 K, in several functionals alike. Growth counts as the film's where it's near its composition, the precursor doesn't go on depositing with its residues, and no one foreign solid stays favoured, with over one atom a nm² of its foreign elements on the face, through all the doses (in unlimited growth, the precursor's) of the last cycle, or of most of the last ones where they swing. One usually is after some dose, so a real film may be impure. Growth doesn't count as self-limited where a longer dose of the precursor, or of a co-reactant with Al or Zn, was found to raise the deposit steeply, to several layers. All four functionals put every checked deposition from a halide, a carbonyl or RuO4 too far uphill, by about half of its enthalpy's mean size, so a lack of growth, or etching, may be false even where they agree. This model missed our pass mark against published processes (70% of each outcome right, and temperatures within 50 K, better than guessing their median and 75% in order). So did an earlier version, whose cases guided its changes. It ran at its own doses, on flat faces, and is fitted to no case, but wasn't built blind to any. Growth counted, self-limited or not, at any temperature that the paper tried, unless one foreign solid stayed favoured. The figures are rev-vdW-DF2's. Its new cases are too few for a pass. Of 6 processes that grew the metal, it grew it in 3, but all of those are just old cases with one more dose. In 6 that grew an oxide or a nitride, it grew no metal, but nothing else either. For 7 precursors, its temperatures of decomposition were a mean 219 K from the published ones (42% of the absolute temperature; +162 K with its sign), or 120 K (23%; +40 K) if their carbon can become graphite, against 85 K for guessing their median. Many of the published ones are only upper bounds, and one is disputed. On the old cases, which are no test of the changes, it grew the metal in 19 of the 24 that did (RPBE in 4, and rev-vdW-DF2 in 2 if every adsorbate crowds every other), and wrongly in 3 of the 11 that didn't. It was off by 78 K (16%; +58 K) in 18 lowest reported temperatures of growth, against 47 K for guessing, and by 267 K (50%; +255 K) in 8 of decomposition, or 126 K (24%; +37 K) with graphite, against 86 K. Temperatures outside 50 to 650 °C count as those ends, and without graphite 9 of the 15 precursors didn't decompose below 650 °C. Most of the processes that grew the metal burn the ligands of Ru, Rh or Ir, and none confirms the model's growth from a chloride, or of a silicide or an aluminide. The model also missed our pass mark on published processes for Co, Cu, Ni, Pt, W and four nitrides, with no silicide or aluminide among them. They were listed beforehand, but the model was then changed after runs on closely related cycles, and a few weren't calculated. In rev-vdW-DF2 it grew the metal in 13 of 15 that did (7 if every adsorbate crowds every other, and 4 in RPBE), though two of those were only a Cu precursor's own decomposition. The count stayed at 13 until more of nitrogen's steps were added, which made it 14, but that came after these results had been seen, so the gain is no test. It grew the metal in just 2 of 12 more that had been set aside as poorer tests. It grew a conducting nitride in 2 of 10 that did, and only from 450 °C. Of 28 that gave an oxide, another nitride or nothing, it wrongly grew the conductor in 11 (4 with that crowding), and nothing in 14. With O₂ or O₃ as the only co-reactant, all 12 processes of Co, Cu, Ni and W really gave oxides, but it gave the metal in 7. It was off by a mean 122 K (23% of the absolute temperature; +89 K with its sign) in 11 lowest reported temperatures of growth, most of all on the nitrides, against 79 K for guessing their median. In 11 temperatures of decomposition, many only bounds and none on Cu or Ni, it was off by 264 K (51%; +264 K), or 135 K (26%; +84 K) with graphite, against 66 K. Those figures count as 650 °C the 2 that didn't grow below that, and the 7 that didn't decompose (1 with graphite)."], "members": [{"member": "W((CH3)3CN)2(N(CH3)2)2", "note": "No temperature can be given in RPBE. The precursor's carbon has no sink in the model's main runs, so any that stays shuts the face, and limits the growth by assumption. A lack of deposition by the precursor alone, or a window's upper end, is therefore no sign that it's stable. In the other limit, if its carbon can also become graphite with no barrier, which may be too easy, the precursor alone first goes on depositing at 450 °C in rev-vdW-DF2. Only bare C atoms and chains become graphite, so any other fragments can jam the face, and delay that by over 100 K.", "rev-vdW-DF2": 723.0, "r²SCAN+rVV10": 798.0, "optB88-vdW": 723.0}, {"member": "W(C6H6)2", "note": "No temperature can be given in RPBE. The precursor's carbon has no sink in the model's main runs, so any that stays shuts the face, and limits the growth by assumption. A lack of deposition by the precursor alone, or a window's upper end, is therefore no sign that it's stable. In the other limit, if its carbon can also become graphite with no barrier, which may be too easy, the precursor alone first goes on depositing at 200 °C in rev-vdW-DF2. Only bare C atoms and chains become graphite, so any other fragments can jam the face, and delay that by over 100 K.", "rev-vdW-DF2": 473.0, "r²SCAN+rVV10": 498.0, "optB88-vdW": 423.0}, {"member": "W(CH3)6", "note": "No temperature can be given in RPBE. With shared crowding, 423 K. The precursor's carbon has no sink in the model's main runs, so any that stays shuts the face, and limits the growth by assumption. A lack of deposition by the precursor alone, or a window's upper end, is therefore no sign that it's stable. In the other limit, if its carbon can also become graphite with no barrier, which may be too easy, the precursor alone first goes on depositing at 100 °C in rev-vdW-DF2. Only bare C atoms and chains become graphite, so any other fragments can jam the face, and delay that by over 100 K.", "rev-vdW-DF2": 373.0, "r²SCAN+rVV10": 398.0, "optB88-vdW": 373.0}, {"member": "W(CO)6", "note": "No temperature can be given in rev-vdW-DF2, r²SCAN+rVV10, optB88-vdW and RPBE. The precursor's carbon has no sink in the model's main runs, so any that stays shuts the face, and limits the growth by assumption. A lack of deposition by the precursor alone, or a window's upper end, is therefore no sign that it's stable. In the other limit, if its carbon can also become graphite with no barrier, which may be too easy, the precursor alone still stops up to 650 °C in rev-vdW-DF2. Other residues, or fragments that don't reach bare C, can still shut the face, so that is no sign of stability either. Near or below the simulated amounts of O*, DFT's layers rebuild the face or react, so their saturation is unsure, and a real face may go on reacting."}, {"member": "WH2Cp2", "note": "With shared crowding, 448 K. As the precursor lands, a ligand already lets go of much of its hold on the metal, so its binding includes that, and its first barriers aren't those of the whole molecule. Whether a search finds such a form is partly chance, and can make similar precursors' binding differ by over 2 eV. The precursor's carbon has no sink in the model's main runs, so any that stays shuts the face, and limits the growth by assumption. A lack of deposition by the precursor alone, or a window's upper end, is therefore no sign that it's stable. In the other limit, if its carbon can also become graphite with no barrier, which may be too easy, the precursor alone first goes on depositing at 150 °C in rev-vdW-DF2. Only bare C atoms and chains become graphite, so any other fragments can jam the face, and delay that by over 100 K.", "rev-vdW-DF2": 423.0, "r²SCAN+rVV10": 448.0, "optB88-vdW": 423.0, "RPBE": 373.0}], "agreement": {"margin": 25.0, "all methods but RPBE": {"on_each_member's_sign": {"agree": 4, "disagree": 0}, "on_each_pair's_order": {"agree": 5, "disagree": 0, "too_close_to_tell": 1}}, "all methods": {"on_each_member's_sign": {"agree": 4, "disagree": 0}, "on_each_pair's_order": {"agree": 5, "disagree": 0, "too_close_to_tell": 1}}, "r²SCAN+rVV10 against rev-vdW-DF2": {"on_each_member's_sign": {"agree": 4, "disagree": 0}, "on_each_pair's_order": {"agree": 6, "disagree": 0}, "mean_difference": 37.5, "mean_absolute_difference_as_percent_of_the_mean_size": 7.5, "mean_absolute_difference_in_changes_between_members_as_percent_of_their_mean_size": 13.6}, "optB88-vdW against rev-vdW-DF2": {"on_each_member's_sign": {"agree": 4, "disagree": 0}, "on_each_pair's_order": {"agree": 5, "disagree": 0, "too_close_to_tell": 1}, "mean_difference": -12.5, "mean_absolute_difference_as_percent_of_the_mean_size": 2.5, "mean_absolute_difference_in_changes_between_members_as_percent_of_their_mean_size": 13.6}}}, {"quantity": "the width of the film's window of self-limited growth up to 400 °C, in K (25 for each temperature in it)", "methods_and_checks": ["Our own mean-field simulations of thermal ALD on one face of the film, every 25 °C from 50 to 650 °C, with rate constants from plane-wave DFT: rev-vdW-DF2's structures and vibrations, and each functional's single points. Doses are 10 Pa of the precursor for 2 s and 100 Pa of each co-reactant for 10 s. optB88-vdW is close kin to rev-vdW-DF2, and RPBE has no dispersion, which can give a molecule a false barrier to landing. The model has only the film's own surface and buries free carbon only where a quantity says so, so it can miss the decomposition that ends a real window. It assumes that by-products never return, so that an uphill cycle can run, that a dose of Si or B limits itself, and that just one layer of a compound film can react in a cycle, and mixes freely. It also assumes that H and a co-reactant's own species don't crowd the precursor's, though in DFT's layers they do. Many windows rest on that, so a note gives rev-vdW-DF2's value with shared crowding where it differs. Each cycle has its own list of steps, whose choice can change a carbon-bearing precursor's growth hundreds of times, and decide whether there is any. A full layer can jam, since a step's products need their whole size in it, which can give a false lack of growth. Growth can be very sensitive to those sizes: making one residue 7% smaller cut one cycle's a hundredfold, and giving fragments that differ only in H their own sizes, in place of one, moved some onsets by over 200 K, in several functionals alike. Growth counts as the film's where it's near its composition, the precursor doesn't go on depositing with its residues, and no one foreign solid stays favoured, with over one atom a nm² of its foreign elements on the face, through all the doses (in unlimited growth, the precursor's) of the last cycle, or of most of the last ones where they swing. One usually is after some dose, so a real film may be impure. Growth doesn't count as self-limited where a longer dose of the precursor, or of a co-reactant with Al or Zn, was found to raise the deposit steeply, to several layers. All four functionals put every checked deposition from a halide, a carbonyl or RuO4 too far uphill, by about half of its enthalpy's mean size, so a lack of growth, or etching, may be false even where they agree. This model missed our pass mark against published processes (70% of each outcome right, and temperatures within 50 K, better than guessing their median and 75% in order). So did an earlier version, whose cases guided its changes. It ran at its own doses, on flat faces, and is fitted to no case, but wasn't built blind to any. Growth counted, self-limited or not, at any temperature that the paper tried, unless one foreign solid stayed favoured. The figures are rev-vdW-DF2's. Its new cases are too few for a pass. Of 6 processes that grew the metal, it grew it in 3, but all of those are just old cases with one more dose. In 6 that grew an oxide or a nitride, it grew no metal, but nothing else either. For 7 precursors, its temperatures of decomposition were a mean 219 K from the published ones (42% of the absolute temperature; +162 K with its sign), or 120 K (23%; +40 K) if their carbon can become graphite, against 85 K for guessing their median. Many of the published ones are only upper bounds, and one is disputed. On the old cases, which are no test of the changes, it grew the metal in 19 of the 24 that did (RPBE in 4, and rev-vdW-DF2 in 2 if every adsorbate crowds every other), and wrongly in 3 of the 11 that didn't. It was off by 78 K (16%; +58 K) in 18 lowest reported temperatures of growth, against 47 K for guessing, and by 267 K (50%; +255 K) in 8 of decomposition, or 126 K (24%; +37 K) with graphite, against 86 K. Temperatures outside 50 to 650 °C count as those ends, and without graphite 9 of the 15 precursors didn't decompose below 650 °C. Most of the processes that grew the metal burn the ligands of Ru, Rh or Ir, and none confirms the model's growth from a chloride, or of a silicide or an aluminide. The model also missed our pass mark on published processes for Co, Cu, Ni, Pt, W and four nitrides, with no silicide or aluminide among them. They were listed beforehand, but the model was then changed after runs on closely related cycles, and a few weren't calculated. In rev-vdW-DF2 it grew the metal in 13 of 15 that did (7 if every adsorbate crowds every other, and 4 in RPBE), though two of those were only a Cu precursor's own decomposition. The count stayed at 13 until more of nitrogen's steps were added, which made it 14, but that came after these results had been seen, so the gain is no test. It grew the metal in just 2 of 12 more that had been set aside as poorer tests. It grew a conducting nitride in 2 of 10 that did, and only from 450 °C. Of 28 that gave an oxide, another nitride or nothing, it wrongly grew the conductor in 11 (4 with that crowding), and nothing in 14. With O₂ or O₃ as the only co-reactant, all 12 processes of Co, Cu, Ni and W really gave oxides, but it gave the metal in 7. It was off by a mean 122 K (23% of the absolute temperature; +89 K with its sign) in 11 lowest reported temperatures of growth, most of all on the nitrides, against 79 K for guessing their median. In 11 temperatures of decomposition, many only bounds and none on Cu or Ni, it was off by 264 K (51%; +264 K), or 135 K (26%; +84 K) with graphite, against 66 K. Those figures count as 650 °C the 2 that didn't grow below that, and the 7 that didn't decompose (1 with graphite)."], "members": [{"member": "W((CH3)3CN)2(N(CH3)2)2", "note": "The precursor's carbon has no sink in the model's main runs, so any that stays shuts the face, and limits the growth by assumption. A lack of deposition by the precursor alone, or a window's upper end, is therefore no sign that it's stable. In the other limit, if its carbon can also become graphite with no barrier, which may be too easy, the precursor alone first goes on depositing at 450 °C in rev-vdW-DF2. Only bare C atoms and chains become graphite, so any other fragments can jam the face, and delay that by over 100 K. Near or below the simulated amounts of O*, DFT's layers rebuild the face or react, so their saturation is unsure, and a real face may go on reacting.", "rev-vdW-DF2": 0.0, "r²SCAN+rVV10": 0.0, "optB88-vdW": 0.0, "RPBE": 0.0}, {"member": "W(C6H6)2", "note": "With shared crowding, 0 K. The precursor's own deposition leaves 0 K of rev-vdW-DF2's window if its carbon can also become graphite with no barrier. At 400 °C rev-vdW-DF2 favours solid WC after W(C6H6)2, by 0.41 eV an atom; and W17O47 after H2O2, by 1.52 eV an atom. The model keeps such atoms on top, for another dose to remove, so a real film may be less pure, or that solid. The precursor's carbon has no sink in the model's main runs, so any that stays shuts the face, and limits the growth by assumption. A lack of deposition by the precursor alone, or a window's upper end, is therefore no sign that it's stable. In the other limit, if its carbon can also become graphite with no barrier, which may be too easy, the precursor alone first goes on depositing at 200 °C in rev-vdW-DF2. Only bare C atoms and chains become graphite, so any other fragments can jam the face, and delay that by over 100 K. Near or below the simulated amounts of O*, DFT's layers rebuild the face or react, so their saturation is unsure, and a real face may go on reacting.", "rev-vdW-DF2": 25.0, "r²SCAN+rVV10": 0.0, "optB88-vdW": 50.0, "RPBE": 0.0}, {"member": "W(CH3)6", "note": "With shared crowding, 0 K. The precursor's own deposition leaves 0 K of rev-vdW-DF2's window if its carbon can also become graphite with no barrier. At 300 °C rev-vdW-DF2 favours solid C after W(CH3)6, by 0.58 eV an atom; and W17O47 after H2O2, by 1.56 eV an atom. The model keeps such atoms on top, for another dose to remove, so a real film may be less pure, or that solid. The precursor's carbon has no sink in the model's main runs, so any that stays shuts the face, and limits the growth by assumption. A lack of deposition by the precursor alone, or a window's upper end, is therefore no sign that it's stable. In the other limit, if its carbon can also become graphite with no barrier, which may be too easy, the precursor alone first goes on depositing at 100 °C in rev-vdW-DF2. Only bare C atoms and chains become graphite, so any other fragments can jam the face, and delay that by over 100 K. At 50 °C in rev-vdW-DF2, where no growth is given, W starts to deposit within 200 more cycles, though perhaps not as the pure film. A functional was run so long at one temperature at most, so growth may start late at others too. Near or below the simulated amounts of O*, DFT's layers rebuild the face or react, so their saturation is unsure, and a real face may go on reacting.", "rev-vdW-DF2": 225.0, "r²SCAN+rVV10": 150.0, "optB88-vdW": 150.0, "RPBE": 0.0}, {"member": "W(CO)6", "note": "The precursor's carbon has no sink in the model's main runs, so any that stays shuts the face, and limits the growth by assumption. A lack of deposition by the precursor alone, or a window's upper end, is therefore no sign that it's stable. In the other limit, if its carbon can also become graphite with no barrier, which may be too easy, the precursor alone still stops up to 650 °C in rev-vdW-DF2. Other residues, or fragments that don't reach bare C, can still shut the face, so that is no sign of stability either. Growth counts as self-limited at 625 to 650 °C in optB88-vdW, but may not be saturated, since at up to 100 K less the deposit rises steeply with a longer dose. Near or below the simulated amounts of O*, DFT's layers rebuild the face or react, so their saturation is unsure, and a real face may go on reacting.", "rev-vdW-DF2": 0.0, "r²SCAN+rVV10": 0.0, "optB88-vdW": 50.0, "RPBE": 0.0}, {"member": "WH2Cp2", "note": "With shared crowding, 0 K. The precursor's own deposition leaves 0 K of rev-vdW-DF2's window if its carbon can also become graphite with no barrier. At 350 °C rev-vdW-DF2 favours solid C after WH2Cp2, by 1.22 eV an atom; and W17O47 after H2O2, by 1.54 eV an atom. The model keeps such atoms on top, for another dose to remove, so a real film may be less pure, or that solid. As the precursor lands, a ligand already lets go of much of its hold on the metal, so its binding includes that, and its first barriers aren't those of the whole molecule. Whether a search finds such a form is partly chance, and can make similar precursors' binding differ by over 2 eV. The precursor's carbon has no sink in the model's main runs, so any that stays shuts the face, and limits the growth by assumption. A lack of deposition by the precursor alone, or a window's upper end, is therefore no sign that it's stable. In the other limit, if its carbon can also become graphite with no barrier, which may be too easy, the precursor alone first goes on depositing at 150 °C in rev-vdW-DF2. Only bare C atoms and chains become graphite, so any other fragments can jam the face, and delay that by over 100 K. Near or below the simulated amounts of O*, DFT's layers rebuild the face or react, so their saturation is unsure, and a real face may go on reacting.", "rev-vdW-DF2": 125.0, "r²SCAN+rVV10": 25.0, "optB88-vdW": 100.0, "RPBE": 100.0}], "agreement": {"margin": 25.0, "all methods but RPBE": {"on_each_member's_sign": {"agree": 1, "disagree": 0, "too_close_to_tell": 4}, "on_each_pair's_order": {"agree": 4, "disagree": 0, "too_close_to_tell": 6}}, "all methods": {"on_each_member's_sign": {"agree": 0, "disagree": 0, "too_close_to_tell": 5}, "on_each_pair's_order": {"agree": 0, "disagree": 1, "too_close_to_tell": 9}}, "r²SCAN+rVV10 against rev-vdW-DF2": {"on_each_member's_sign": {"agree": 1, "disagree": 0, "too_close_to_tell": 4}, "on_each_pair's_order": {"agree": 4, "disagree": 0, "too_close_to_tell": 6}, "mean_difference": -40.0, "mean_absolute_difference_as_percent_of_the_mean_size": 53.3, "mean_absolute_difference_in_changes_between_members_as_percent_of_their_mean_size": 47.8}, "optB88-vdW against rev-vdW-DF2": {"on_each_member's_sign": {"agree": 2, "disagree": 0, "too_close_to_tell": 3}, "on_each_pair's_order": {"agree": 7, "disagree": 0, "too_close_to_tell": 3}, "mean_difference": -5.0, "mean_absolute_difference_as_percent_of_the_mean_size": 46.7, "mean_absolute_difference_in_changes_between_members_as_percent_of_their_mean_size": 52.2}, "RPBE against rev-vdW-DF2": {"on_each_member's_sign": {"agree": 1, "disagree": 0, "too_close_to_tell": 4}, "on_each_pair's_order": {"agree": 3, "disagree": 1, "too_close_to_tell": 6}, "mean_difference": -55.0, "mean_absolute_difference_as_percent_of_the_mean_size": 73.3, "mean_absolute_difference_in_changes_between_members_as_percent_of_their_mean_size": 82.6}}}]}